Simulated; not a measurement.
{"material": "I4/mcm Ta₅Ge₃(101) on P6₃/mmc AgCoO₂(0001)", "family": "metals on semiconductors and insulators", "design": {"substrate": "AgCoO2", "film": "Ta5Ge3", "fit": 1}, "method": "One abrupt interface between two stoichiometric slabs in vacuum, at 0 K, with the film strained to the substrate. Indices are on the axes of each space group's standard setting. Each crystal was relaxed beforehand in r²SCAN+rVV10 in VASP. The learned potential PET-MAD ranked its faces and endings, and with D3 chose the arrangement, and but for magnetic metals and some other magnets set the film's thinning and inner displacements and each slab's far face, which DFT holds as they are. r²SCAN+rVV10 in our DFT code (PAW, 480 eV, dipole correction) relaxed up to 6 Å on each side of the interface, and the same atoms of each slab alone, for up to three pairs of endings. The values are those of the pair with the highest work of separation less the cost of its two cuts, which is the potential's less what the bare slabs gain in DFT. Band edges are those of the unstrained bulk crystals in HSE06, plus any spin–orbit shift from r²SCAN in VASP, lined up by the atoms' potentials in each slab's middle, and followed to the interface along any field there.", "check_against_measurements": {"summary": "The barriers were compared with published measurements on 249 pairs, whatever face was measured and with a pair's two barriers related by its measured gap, and were 0.45 eV off for electrons and 0.53 for holes (root mean square), with the largest misses on wide gaps. Their differences between two substrates under one metal beat predicting none, though for electrons only narrowly without the gaps of over 5 eV, but those between two metals on one substrate didn't: they were 0.44 eV off against 0.38, though 70% of those measured at 0.2 eV or more had the right sign. The works were compared with those of 62 pairs, mostly from liquid drops on ceramics or glass and then raised by 28% (the median by which the solid metals' calculated surface energies exceed their liquids' measured surface tensions), and were 0.76 J/m² too high on average, most of all on nitrides, SiC and diamond, and their differences were worse than predicting none (1.04 against 0.54 J/m²). The dipole is unchecked. Where two metals' barriers were calculated to differ by 0.65 eV or more, the measured difference was typically a third of that, so a ranking of metals is the calculation's, and may not hold in real contacts. The 25 electron barriers that were calculated at 0.6 eV or less, with 1.5 eV or more for holes, were 0.5 eV too low on average. About a fifth of the library was added after this comparison: most of its magnets, ordered alloys and semimetals, every crystal of over 24 atoms, and those with Pr, Nd or a noble gas. Eleven electron barriers with those metals, seven of them Cr's, were then 0.77 eV off, or 0.43 without Cr on BN, which was 2.2 eV too low. Three more were stopped unfinished.", "properties": {"electron barrier": {"bar": "missed, with an error in a change of substrate of 0.63 eV, against a bar of 0.40 and 1.31 for predicting no change", "least_change_taken_as_resolved": "0.65 eV"}, "hole barrier": {"bar": "missed, with an error in a change of substrate of 0.80 eV, against a bar of 0.40 and 1.71 for predicting no change", "least_change_taken_as_resolved": "0.8 eV"}}, "failed": {"a barrier's change between two metals on one substrate": "an error of 0.44 eV, against a bar of 0.40 and 0.38 for predicting no change", "work of separation": "an error in a change of 1.04 J/m², against a bar of 0.45 and 0.54 for predicting no change"}}, "known_limit": "Against measurements of liquid metals on crystals with a gap, this method's works of separation did worse than predicting no change. They are those of ideal, clean faces, and can be many times the measured ones, above all on diamond, SiC and nitrides.", "warnings": ["Nothing tests how far the two crystals would react in time, or whether this interface could be grown. Other faces, endings or oxygen contents can give very different values."], "caution": "Some of these results are doubtful; see the notes after them.", "substrate": {"formula": "AgCoO2", "space_group": "P6_3/mmc", "lattice_lengths_A": [2.853, 2.853, 12.242], "face": "(0001)", "cells_in_the_ending": 2, "outer_planes_before_relaxing": "Ag, O₂ at 2.1 Å", "on_the_relaxed_bare_face": "each element's outermost atom lies at a depth of 0.0 Å for Ag, 1.8 Å for O and 2.7 Å for Co", "hse06_gap_eV": 2.8, "r2scan_rvv10_gap_without_spin_orbit_coupling_eV": 1.12, "spin_orbit_coupling_included": true, "bare_ionisation_energy_eV": 5.78, "bare_electron_affinity_eV": 2.98}, "film": {"formula": "Ta5Ge3", "space_group": "I4/mcm", "lattice_lengths_A": [10.078, 10.078, 5.142], "face": "(101)", "cells_in_the_ending": 1, "outer_planes_before_relaxing": "Ta, Ta at 0.7 Å, TaGe at 1.2 Å, Ta₂Ge at 1.5 Å", "on_the_relaxed_bare_face": "each element's outermost atom lies at a depth of 0.0 Å for Ta and 0.8 Å for Ge", "note": "The lattice lengths are the unstrained crystal's, and the bare levels the strained film's.", "bare_work_function_eV": 3.95}, "fit": "1 cell of Ta₅Ge₃(101) on 8 of AgCoO₂(0001), with [11-1] along [1-540], in 56.4 Å² and 176 atoms; the film is strained by +0.9% and −1.9% in the plane and +0.5% along its normal", "values": {"electron_barrier_eV": 0.42, "hole_barrier_eV": 2.38, "work_of_separation_J_per_m2": 3.31, "shortest_distance_across_A": 1.98, "interface_dipole_eV": 0.55}, "standard_errors": {"electron_barrier_eV": 0.09, "hole_barrier_eV": 0.09, "interface_dipole_eV": 0.09}, "definitions": {"electron_barrier_eV": "The substrate's conduction edge less the Fermi level.", "hole_barrier_eV": "The Fermi level less the substrate's valence edge.", "work_of_separation_J_per_m2": "The energy to part the interface into two relaxed slabs, with the film still strained.", "shortest_distance_across_A": "The shortest distance between an atom of the substrate and one of the film.", "interface_dipole_eV": "How far joining raises the film's levels against the substrate's, from where a common vacuum level puts them.", "standard_errors": "Rough allowances for tied endings, a field in a slab, charge in r²SCAN's bands or a semimetal's gap on the k-mesh. They aren't statistical, and leave out the method's own error."}, "search": ["the learned potential PET-MAD, with D3's dispersion, relaxed 48 placings of 3 pairs of endings, and has a work of separation of 3.00 J/m² for this one", "AgCoO₂(0001) is made neutral by a partly filled outer plane, and ends, before relaxing and in 2 cells of its face, in Ag, O₂ at 2.1 Å", "Ta₅Ge₃ ends, before relaxing and in one cell of its face, in Ta, Ta at 0.7 Å, TaGe at 1.2 Å, Ta₂Ge at 1.5 Å"], "other_endings": ["in the same DFT with Ta₅Ge₃ ending in Ta, TaGe at 0.6 Å, Ta₂Ge at 0.8 Å, Ge at 1.2 Å, which ranks 0.54 J/m² behind: electron barrier 1.18 eV, hole barrier 1.61 eV, dipole +0.12 eV and work of separation 2.68 J/m², with a bare work function of 4.29 eV for Ta₅Ge₃ and Ta–O nearest across (its joined cell's furthest atom, of Ag, moved 2.55 Å; less sure, for states deep in a bare slab's gap, a rearranged joined cell and a rearranged bare slab)", "in the same DFT with Ta₅Ge₃ ending in TaGe, Ta₂Ge at 0.4 Å, Ge at 0.8 Å, Ta at 1.2 Å, which ranks 1.00 J/m² behind: electron barrier 1.49 eV, hole barrier 1.30 eV, dipole −0.25 eV and work of separation 2.40 J/m², with a bare work function of 4.23 eV for Ta₅Ge₃ and Ge–Ag nearest across (its joined cell's furthest atom, of Ag, moved 1.73 Å; less sure, for states deep in a bare slab's gap, a rearranged joined cell and a rearranged bare slab)"], "bonding": "shortest distance across 1.98 Å (Ta–O, the film's atom first); contacts within 1.17 times their covalent radii and 0.7 Å of both atoms' shortest: Ta–O 5.3 per nm² at 1.98–2.08 Å, Ge–Ag 5.3 per nm² at 2.58–2.88 Å, Ta–Ag 17.7 per nm² at 2.70–3.27 Å", "structure": {"cell_A": [[5.706, 4.941, 0.0], [-5.706, 4.941, 0.0], [0.0, 0.0, 51.2]], "symbols": "Ag O O Co Co O O Ag Ag O O Co Co O O Ag Ag O O Co Co O O Ag Ag O O Co Co O O Ag Ag O O Co Co O O Ag Ag O O Co Co O O Ag Ag O O Co Co O O Ag Ag O O Co Co O O Ag Ag O O Co Co O O Ag Ag O O Co Co O O Ag Ag O O Co Co O O Ag Ag O O Co Co O O Ag Ag O O Co Co O O Ag Ag O O Co Co O O Ag Ag O O Co Co O O Ag Ag O O Co Co O O Ag Ge Ta Ta Ge Ta Ge Ta Ta Ge Ta Ta Ge Ta Ge Ta Ta Ge Ta Ta Ge Ta Ge Ta Ta Ge Ta Ta Ge Ta Ge Ta Ta Ge Ta Ta Ge Ta Ge Ta Ta Ge Ta Ta Ge Ta Ge Ta Ta", "substrate_atoms": 128, "positions_from_the_learned_potential_A": [[4.29, 5.61, 6.75], [4.28, 4.15, 8.47], [-2.85, 6.56, 8.43], [-2.85, 4.94, 9.43], [-1.43, 7.42, 9.37], [-1.43, 5.78, 10.35], [2.85, 3.28, 10.33], [-1.43, 5.76, 12.44], [2.85, 3.29, 12.44], [-1.43, 5.76, 14.55], [2.85, 3.29, 14.55], [-2.85, 4.94, 15.5], [-1.43, 7.41, 15.5], [4.28, 4.12, 16.46], [-2.85, 6.59, 16.46], [4.28, 4.12, 18.56], [-2.85, 6.59, 18.56], [4.28, 4.12, 20.67], [-2.85, 6.59, 20.67], [-2.85, 4.94, 21.63], [-1.43, 7.41, 21.63], [-1.43, 5.76, 22.58], [2.85, 3.29, 22.58], [-1.43, 5.76, 24.69], [2.85, 3.29, 24.69], [-1.42, 5.73, 26.85], [2.86, 3.28, 26.79], [-2.87, 4.94, 27.78], [-1.43, 7.42, 27.74], [4.27, 4.15, 28.65], [-2.78, 6.56, 28.81], [2.88, 3.49, 30.33], [1.43, 5.61, 6.75], [1.43, 4.15, 8.47], [-0.0, 1.62, 8.43], [-0.0, 0.0, 9.43], [1.43, 2.48, 9.37], [-4.28, 5.78, 10.35], [-0.0, 3.28, 10.33], [-4.28, 5.76, 12.44], [-0.0, 3.29, 12.44], [-4.28, 5.76, 14.55], [-0.0, 3.29, 14.55], [0.0, 0.0, 15.5], [1.43, 2.47, 15.5], [1.43, 4.12, 16.46], [-0.0, 1.65, 16.46], [1.43, 4.12, 18.56], [-0.0, 1.65, 18.56], [1.43, 4.12, 20.67], [-0.0, 1.65, 20.67], [0.0, 0.0, 21.63], [1.43, 2.47, 21.63], [-4.28, 5.76, 22.58], [-0.0, 3.29, 22.58], [-4.28, 5.76, 24.69], [-0.0, 3.29, 24.69], [-4.26, 5.76, 26.8], [0.02, 3.31, 26.83], [-0.0, 0.01, 27.71], [1.44, 2.47, 27.75], [1.49, 4.11, 28.7], [0.01, 1.65, 28.67], [0.0, 1.65, 30.78], [-4.27, 5.61, 6.75], [-4.28, 4.15, 8.47], [-0.0, 6.56, 8.43], [-0.0, 4.94, 9.43], [1.43, 7.42, 9.37], [1.43, 5.78, 10.35], [-0.0, 8.22, 10.33], [1.43, 5.76, 12.44], [-0.0, 8.24, 12.44], [1.43, 5.76, 14.55], [-0.0, 8.24, 14.55], [-0.0, 4.94, 15.5], [1.43, 7.41, 15.5], [-4.28, 4.12, 16.46], [-0.0, 6.59, 16.46], [-4.28, 4.12, 18.56], [-0.0, 6.59, 18.56], [-4.28, 4.12, 20.67], [-0.0, 6.59, 20.67], [-0.0, 4.94, 21.63], [1.43, 7.41, 21.63], [1.43, 5.76, 22.58], [-0.0, 8.24, 22.58], [1.43, 5.76, 24.69], [-0.0, 8.24, 24.69], [1.39, 5.76, 26.79], [-0.01, 8.24, 26.79], [0.01, 4.94, 27.8], [1.41, 7.41, 27.73], [-4.33, 4.1, 28.68], [-0.1, 6.56, 28.89], [0.48, 8.81, 30.63], [-1.42, 5.61, 6.75], [-1.43, 4.15, 8.47], [2.85, 6.56, 8.43], [2.85, 4.94, 9.43], [-1.43, 2.48, 9.37], [4.28, 5.78, 10.35], [-2.85, 3.28, 10.33], [4.28, 5.76, 12.44], [-2.85, 3.29, 12.44], [4.28, 5.76, 14.55], [-2.85, 3.29, 14.55], [2.85, 4.94, 15.5], [-1.43, 2.47, 15.5], [-1.43, 4.12, 16.46], [2.85, 6.59, 16.46], [-1.43, 4.12, 18.56], [2.85, 6.59, 18.56], [-1.43, 4.12, 20.67], [2.85, 6.59, 20.67], [2.85, 4.94, 21.63], [-1.43, 2.47, 21.63], [4.28, 5.76, 22.58], [-2.85, 3.29, 22.58], [4.28, 5.76, 24.69], [-2.85, 3.29, 24.69], [4.29, 5.81, 26.77], [-2.87, 3.3, 26.82], [2.85, 4.94, 27.69], [-1.42, 2.47, 27.73], [-1.46, 4.32, 29.02], [2.84, 6.59, 28.6], [2.82, 7.2, 30.55], [1.12, 6.59, 44.45], [1.56, 4.0, 44.02], [-0.9, 8.21, 44.1], [-0.99, 3.15, 44.23], [-3.62, 3.97, 43.72], [-3.07, 6.54, 43.88], [3.45, 5.89, 43.25], [-0.82, 5.48, 42.77], [-0.06, 9.79, 42.11], [0.53, 2.46, 41.95], [3.6, 3.2, 41.84], [-2.0, 3.21, 41.82], [1.05, 7.41, 41.64], [1.46, 4.84, 41.37], [-3.34, 5.4, 41.07], [3.68, 5.94, 40.29], [-1.18, 6.51, 39.91], [-0.67, 3.96, 39.64], [2.44, 3.2, 39.51], [-3.27, 3.24, 39.51], [-0.18, 8.9, 39.39], [0.33, 1.58, 39.13], [1.15, 5.96, 38.71], [-3.19, 5.44, 38.02], [3.34, 4.88, 37.6], [-1.86, 2.5, 37.34], [1.24, 3.23, 37.21], [1.24, 8.17, 37.21], [-1.36, 7.44, 37.09], [-0.86, 4.89, 36.79], [-0.02, 0.52, 36.46], [1.31, 5.97, 35.62], [-3.57, 6.55, 35.31], [-3.08, 4.01, 35.02], [0.08, 3.32, 34.81], [0.01, 8.19, 34.95], [3.23, 3.94, 34.84], [3.75, 6.56, 34.72], [-1.23, 5.99, 34.03], [0.12, 0.47, 33.45], [0.57, 4.89, 32.16], [1.41, 7.41, 32.94], [-1.36, 3.16, 32.61], [-1.19, 8.07, 32.34], [1.89, 2.6, 32.72], [-3.21, 4.95, 32.22], [3.12, 5.32, 32.46], [-1.31, 5.77, 30.41]], "relaxed_positions_A": [[4.29, 5.61, 6.75], [4.28, 4.15, 8.47], [-2.85, 6.56, 8.43], [-2.85, 4.94, 9.43], [-1.43, 7.42, 9.37], [-1.43, 5.78, 10.35], [2.85, 3.28, 10.33], [-1.43, 5.76, 12.44], [2.85, 3.29, 12.44], [-1.43, 5.76, 14.55], [2.85, 3.29, 14.55], [-2.85, 4.94, 15.5], [-1.43, 7.41, 15.5], [4.28, 4.12, 16.46], [-2.85, 6.59, 16.46], [4.28, 4.12, 18.56], [-2.85, 6.59, 18.56], [4.28, 4.12, 20.67], [-2.85, 6.59, 20.67], [-2.85, 4.94, 21.63], [-1.43, 7.41, 21.63], [-1.43, 5.76, 22.58], [2.85, 3.29, 22.58], [-1.43, 5.76, 24.69], [2.85, 3.29, 24.69], [-1.43, 5.75, 26.8], [2.86, 3.28, 26.8], [-2.87, 4.94, 27.73], [-1.43, 7.42, 27.75], [4.28, 4.12, 28.68], [-2.79, 6.55, 28.84], [2.86, 4.38, 30.47], [1.43, 5.61, 6.75], [1.43, 4.15, 8.47], [-0.0, 1.62, 8.43], [-0.0, 0.0, 9.43], [1.43, 2.48, 9.37], [-4.28, 5.78, 10.35], [-0.0, 3.28, 10.33], [-4.28, 5.76, 12.44], [0.0, 3.29, 12.44], [-4.28, 5.76, 14.55], [0.0, 3.29, 14.55], [0.0, 0.0, 15.5], [1.43, 2.47, 15.5], [1.43, 4.12, 16.46], [0.0, 1.65, 16.46], [1.43, 4.12, 18.56], [0.0, 1.65, 18.56], [1.43, 4.12, 20.67], [0.0, 1.65, 20.67], [0.0, 0.0, 21.63], [1.43, 2.47, 21.63], [-4.28, 5.76, 22.58], [0.0, 3.29, 22.58], [-4.28, 5.76, 24.69], [0.0, 3.29, 24.69], [-4.27, 5.76, 26.8], [0.03, 3.29, 26.81], [-0.01, -0.0, 27.74], [1.43, 2.47, 27.78], [1.44, 4.11, 28.71], [-0.0, 1.65, 28.73], [-0.09, 2.68, 30.78], [-4.27, 5.61, 6.75], [-4.28, 4.15, 8.47], [-0.0, 6.56, 8.43], [-0.0, 4.94, 9.43], [1.43, 7.42, 9.37], [1.43, 5.78, 10.35], [-0.0, 8.22, 10.33], [1.43, 5.76, 12.44], [0.0, 8.24, 12.44], [1.43, 5.76, 14.55], [0.0, 8.24, 14.55], [0.0, 4.94, 15.5], [1.43, 7.41, 15.5], [-4.28, 4.12, 16.46], [0.0, 6.59, 16.46], [-4.28, 4.12, 18.56], [0.0, 6.59, 18.56], [-4.28, 4.12, 20.67], [0.0, 6.59, 20.67], [0.0, 4.94, 21.63], [1.43, 7.41, 21.63], [1.43, 5.76, 22.58], [0.0, 8.24, 22.58], [1.43, 5.76, 24.69], [0.0, 8.24, 24.69], [1.41, 5.77, 26.8], [-0.02, 8.22, 26.8], [0.02, 4.93, 27.74], [1.42, 7.4, 27.76], [-4.28, 4.12, 28.71], [-0.09, 6.54, 28.84], [0.42, 9.86, 30.72], [-1.42, 5.61, 6.75], [-1.43, 4.15, 8.47], [2.85, 6.56, 8.43], [2.85, 4.94, 9.43], [-1.43, 2.48, 9.37], [4.28, 5.78, 10.35], [-2.85, 3.28, 10.33], [4.28, 5.76, 12.44], [-2.85, 3.29, 12.44], [4.28, 5.76, 14.55], [-2.85, 3.29, 14.55], [2.85, 4.94, 15.5], [-1.43, 2.47, 15.5], [-1.43, 4.12, 16.46], [2.85, 6.59, 16.46], [-1.43, 4.12, 18.56], [2.85, 6.59, 18.56], [-1.43, 4.12, 20.67], [2.85, 6.59, 20.67], [2.85, 4.94, 21.63], [-1.43, 2.47, 21.63], [4.28, 5.76, 22.58], [-2.85, 3.29, 22.58], [4.28, 5.76, 24.69], [-2.85, 3.29, 24.69], [4.28, 5.79, 26.79], [-2.88, 3.29, 26.8], [2.85, 4.94, 27.72], [-1.43, 2.45, 27.75], [-1.42, 4.17, 28.79], [2.86, 6.59, 28.69], [2.5, 7.94, 30.53], [0.98, 7.66, 44.6], [1.42, 5.07, 44.17], [-1.03, 9.29, 44.25], [-1.13, 4.22, 44.38], [-3.76, 5.04, 43.86], [-3.21, 7.61, 44.02], [3.31, 6.96, 43.39], [-0.96, 6.55, 42.92], [-0.19, 10.86, 42.26], [0.4, 3.53, 42.1], [3.47, 4.27, 41.99], [-2.14, 4.29, 41.96], [0.92, 8.48, 41.78], [1.32, 5.91, 41.52], [-3.48, 6.47, 41.22], [3.54, 7.02, 40.44], [-1.32, 7.58, 40.06], [-0.8, 5.03, 39.79], [2.31, 4.27, 39.65], [-3.4, 4.31, 39.65], [-0.32, 9.97, 39.53], [0.19, 2.65, 39.28], [1.01, 7.03, 38.86], [-3.33, 6.51, 38.16], [3.2, 5.95, 37.74], [-2.0, 3.57, 37.49], [1.1, 4.3, 37.36], [1.1, 9.24, 37.36], [-1.5, 8.51, 37.23], [-0.98, 5.95, 36.93], [-0.15, 1.58, 36.59], [1.21, 7.06, 35.81], [-3.72, 7.63, 35.46], [-3.17, 5.09, 35.18], [-0.04, 4.44, 34.89], [-0.07, 9.27, 35.1], [3.13, 5.0, 35.0], [3.66, 7.63, 34.84], [-1.32, 7.09, 34.27], [0.03, 1.52, 33.58], [0.32, 5.99, 32.23], [1.32, 8.52, 33.09], [-1.52, 4.12, 32.62], [-1.3, 9.13, 32.53], [1.72, 3.68, 32.85], [-3.23, 6.08, 32.38], [2.9, 6.31, 32.64], [-1.45, 5.63, 30.13]], "largest_force_eV_per_A": 0.036}, "notes_on_the_results": {"warnings": ["The slab of AgCoO₂ carries a field, by which its levels are put 0.60 eV lower at the interface than in its middle. The values are less sure for that.", "Alone, the slab of AgCoO₂ has states deep in its gap, as a face that isn't fully reconstructed does. Its bare levels, the dipole and the work may therefore be far from a real surface's, and so may the line-up where the crystals hardly bond.", "The joined cell has rearranged, moving an atom of Ag in AgCoO₂ by 3.3 Å and an atom of Ta in Ta₅Ge₃ by 1.8 Å, and another search could end elsewhere.", "Alone, the slab of AgCoO₂ has rearranged, moving an atom of Ag by 1.8 Å. Its bare levels are that slab's, and the work is measured against it."]}, "run_times": ["structure search with the learned potential PET-MAD and D3 (176 atoms): 551 s on 16 vCPUs (AMD EPYC).", "r²SCAN+rVV10 potentials and edges of a bulk crystal in our DFT code (8 atoms): 4 s on 16 vCPUs (AMD EPYC).", "HSE06 band edges of a bulk crystal in our DFT code (8 atoms): 9 s on 16 vCPUs (AMD EPYC).", "r²SCAN+rVV10 relaxation of a slab in our DFT code, 8 runs (48 to 176 atoms): 57 to 1,912 s each on 16 vCPUs (AMD EPYC).", "r²SCAN+rVV10 single point of a slab in our DFT code, 7 runs (48 to 176 atoms): 28 to 595 s each on 16 vCPUs (AMD EPYC, Intel Xeon)."]}